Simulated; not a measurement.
{"formula": "YHf3", "space_group": "P6_3/mmc", "property": "plasma frequency and Fermi velocity", "method": {"name": "r²SCAN", "program": "The DFT code and BoltzTraP2 26.3.1", "known_error": "In our tests on 28 metals, its plasma frequencies missed the measured ones by 13% in the median and were mostly too high, most of all in the magnets Fe and FeSn, at 1.7 and 2.6 times the measured."}, "notes": ["BoltzTraP2 interpolated the bands from 98 irreducible k-points. The sums over the Fermi surface are at 300 K, without spin–orbit coupling. The plasma frequency is Drude's, unscreened. All electrons are taken to have one mean free path λ, which isn't calculated. Correlations that make electrons heavier are left out."], "structure": {"cell": {"a": 6.627, "c": 5.132}, "sites": [["Y", "2c", "1/3", "2/3", 0.25], ["Hf", "6h", 0.8406, 0.6812, 0.25]], "relaxed_in": "r²SCAN", "starting_structure": "a guess, made by putting other elements into another crystal's structure, and relaxing or resizing it with learned potentials"}, "values": {"plasma_frequency_eV": 3.13, "rms_fermi_velocity_1e5_m_per_s": 3.52, "resistivity_times_mean_free_path_1e-16_ohm_m2": 19.8, "lowest_plasma_frequency_eV": 2.24, "highest_plasma_frequency_eV": 3.49, "resistivity_times_mean_free_path_along_best_axis_1e-16_ohm_m2": 16.4, "resistivity_times_mean_free_path_along_worst_axis_1e-16_ohm_m2": 33.7}, "ground_state": {"method": "r²SCAN", "program": "dft", "energy_above_hull_meV_per_atom": 116, "magnetic_order": "none"}, "notes_on_the_results": {"notes": ["The plasma frequency is 3.49 eV in the ab plane and 2.24 along c, with a root mean square of 3.13. On their own k-mesh, these sums have 0.74 states per eV and atom at the Fermi level.", "The resistivity times λ is 16.4 × 10⁻¹⁶ Ω m² in the ab plane and 33.7 along c, with a harmonic mean of 19.8."]}, "run_times": {"this_property": ["r²SCAN single point with band energies, 2 runs (8 atoms, 288 k-points): 22 s (bands at 40 k-points) and 25 s (bands at 98 k-points) on 4 vCPUs (Intel Xeon).", "r²SCAN single point with band energies (8 atoms, 288 k-points, bands at 320 k-points): 37 s on 16 vCPUs (Intel Xeon).", "BoltzTraP2, band interpolation and Boltzmann transport, 2 runs (8 atoms): 5 s (9 bands, 40 irreducible k-points) and 5 s (10 bands, 98 irreducible k-points) on 4 vCPUs (Intel Xeon).", "Together these used 14 vCPU-minutes."]}}